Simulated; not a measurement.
{"title": "Ordered monolayers of R–CH=CH₂ (R = undecyl) on Si(100)-(2×1), with one H on each dimer atom", "method": "Plane-wave PAW DFT in VASP 6.6.1, at 0 K with no vibrations. rev-vdW-DF2 relaxed the structures, and r²SCAN+rVV10, optB88-vdW and BEEF-vdW are single points on those. The three vdW-DFs use VASP's recommended PAW datasets at 500 eV, and r²SCAN+rVV10 harder ones at 600 eV. The single points have real-space projectors, a dipole correction and on a metal a finer mesh of k-points than the relaxations. Smearing is Gaussian, of 0.15 eV on a metal and otherwise 0.03, and energies are extrapolated to none. At each density, rigid molecules with extended chains were packed from random starts, the learned potential PET-MAD-S with D3 relaxed and varied the best of those, and DFT relaxed the lowest few. The free molecule is the lowest of up to four conformers, with its chain extended.", "known_errors": "This kind of calculation missed our marks against measured monolayers, each of which was compared at its measured density, or else at the one with the lowest energy per molecule. For 33 layers the change of work function was off by 0.5 to 0.6 eV (69 to 87%, by the functional), mostly too negative, which is about as poor as guessing one value. Only 8 of those were measured from a clean face, and there rev-vdW-DF2 was off by 0.4 eV (56%). The tilts of 22 were off by 23° (109%), mostly too large. The thicknesses of 13 were off by 18%, and the densities of 18 by 19%, both mostly too small. The energies are unchecked. A second, harder search of 55 random layers found a packing over 0.1 eV lower for 3 of them, by up to 0.3 eV (16%). It moved their changes of work function, which depend strongly on the packing, by about 0.14 eV (12%) on average, and by up to 1.6 eV. Finer k-points moved 16 layers' energies by at most 0.02 eV (0.3% on average). The layer is a perfect crystal with at most three molecules in its cell, on a flat face. So small a cell can space the heads unevenly, which overstates a layer's crowding. A real layer has disordered chains, domains and pinholes, and may rebuild the face, as thiolates do on Cu, Ag and Au by binding adatoms. The search started from the stated form of the head, with acidic protons free to move, so another form may be lower. No barrier to forming the layer, or to its falling apart, was calculated. The energies leave out the entropy that a gas loses on binding, and any solvent, so they don't by themselves say which density forms. ", "face": {"name": "Si(100)-(2×1), with one H on each dimer atom", "made": "The slab was cut from the bulk crystal, with 7 atomic layers and an H-capped back. The lowest 2 layers and their H are held. It keeps the lattice constants of r²SCAN+rVV10, and was relaxed again in each layer's own cell.", "caveat": "This is the flat monohydride, whereas a wafer that was last cleaned in HF is rougher and richer in H."}, "molecule": {"formula": "C₁₃H₂₆", "smiles": "C=CCCCCCCCCCCC", "R": "undecyl"}, "equation": "Si–H* + R–CH=CH₂ → Si–CH₂CH₂R*", "notation": "* marks what is on the face, and a negative energy is downhill from the clean face and the gas. A tilt is from the face's normal, and the thickness runs from the clean face's highest atom to each molecule's highest, both other than H, and is averaged over the cell's molecules. The change of work function is that of the vacuum level over the face, against that under the slab. It leaves out band bending.", "layers": [{"molecules_per_nm²": 3.38, "area_per_molecule_Å²": 29.5, "molecules_in_the_cell": 2, "k_points": "2×3", "energy_of_the_equation_per_molecule_eV": {"rev-vdW-DF2": -2.29, "r²SCAN+rVV10": -2.38, "optB88-vdW": -2.66, "BEEF-vdW": -1.72}, "energy_per_area_in_rev-vdW-DF2_eV_per_nm²": -7.7, "change_of_work_function_eV": {"rev-vdW-DF2": -0.62, "r²SCAN+rVV10": -0.62, "optB88-vdW": -0.62, "BEEF-vdW": -0.63}, "tilt_of_each_tail_degrees": [56, 56], "thickness_Å": 10.7, "gauche_bonds_within_the_cell's_tails": 0, "each_molecule's_bonds_to_the_face_Å": ["C–Si 1.92", "C–Si 1.92"], "packings_relaxed_with_the_potential": 80, "DFT's_other_packings_above_it_eV_per_molecule": [0.0, 0.07]}], "structure_of_one_layer": {"molecules_per_nm²": 3.38, "cell_Å": [[8.154, -2.718, 0.0], [5.436, 5.436, 0.0], [0.0, 0.0, 48.0]], "atoms_Å": ["Si -0.00 -0.00 1.93 held", "H 4.63 4.63 1.01 held", "H 0.81 0.81 1.01 held", "Si 5.44 0.00 1.93 held", "H 4.63 -0.80 1.00 held", "H 6.24 0.80 1.00 held", "Si 4.08 1.36 3.29 held", "Si 9.51 1.36 3.29 held", "Si 2.74 -0.02 4.66", "Si 8.13 0.02 4.65", "Si 4.08 -1.36 6.10", "Si 1.35 1.36 5.94", "Si 8.17 2.71 7.50", "Si -0.01 0.00 7.27", "Si 6.87 -1.43 8.79", "Si 4.03 1.44 8.73", "Si 11.38 2.20 10.02", "Si 2.22 0.53 9.93", "H 2.58 0.20 11.35", "Si 2.72 2.72 1.93 held", "H 1.91 1.91 1.01 held", "H 3.52 3.52 1.01 held", "Si 8.15 2.72 1.93 held", "H 7.35 1.91 1.00 held", "H 8.96 3.52 1.00 held", "Si 6.79 4.08 3.29 held", "Si 6.79 -1.36 3.29 held", "Si 5.46 2.70 4.66", "Si 10.85 2.74 4.65", "Si 6.80 1.36 6.10", "Si 4.07 4.08 5.94", "Si 5.45 -0.01 7.50", "Si 2.71 2.72 7.27", "Si 9.58 1.29 8.79", "Si 6.74 4.15 8.73", "Si 8.66 -0.52 10.02", "Si 4.94 3.25 9.93", "H 5.30 2.92 11.35", "C 10.90 2.44 11.86", "C 9.61 3.24 12.06", "C 9.06 3.20 13.49", "C 7.77 4.02 13.64", "C 7.13 3.99 15.02", "C 5.85 4.83 15.09", "C 5.21 4.86 16.47", "C 3.91 5.66 16.53", "C 3.29 5.73 17.93", "C 1.98 6.51 17.96", "C 1.34 6.62 19.35", "C 0.02 7.39 19.33", "C -0.65 7.49 20.70", "H 10.79 1.41 12.27", "H 11.74 2.90 12.41", "H 9.78 4.29 11.76", "H 8.82 2.86 11.37", "H 9.82 3.57 14.20", "H 8.87 2.15 13.78", "H 7.99 5.07 13.37", "H 7.04 3.68 12.89", "H 7.85 4.36 15.78", "H 6.90 2.94 15.31", "H 5.12 4.43 14.35", "H 6.07 5.86 14.76", "H 5.93 5.28 17.20", "H 5.01 3.82 16.81", "H 3.18 5.22 15.83", "H 4.09 6.69 16.16", "H 3.12 4.70 18.31", "H 4.02 6.19 18.63", "H 2.15 7.53 17.56", "H 1.26 6.03 17.27", "H 2.05 7.11 20.05", "H 1.17 5.60 19.76", "H 0.19 8.40 18.93", "H -0.67 6.89 18.62", "H -1.63 8.00 20.64", "H -0.03 8.06 21.41", "H -0.82 6.50 21.14", "C 8.18 -0.28 11.86", "C 6.89 0.52 12.06", "C 6.34 0.48 13.49", "C 5.05 1.30 13.64", "C 4.41 1.27 15.02", "C 3.13 2.11 15.09", "C 2.49 2.14 16.47", "C 1.19 2.94 16.53", "C 0.58 3.01 17.93", "C -0.74 3.79 17.97", "C -1.37 3.90 19.35", "C -2.70 4.66 19.34", "C -3.36 4.77 20.71", "H 8.07 -1.30 12.27", "H 9.02 0.18 12.41", "H 7.06 1.57 11.76", "H 6.11 0.15 11.37", "H 7.10 0.86 14.20", "H 6.15 -0.57 13.78", "H 5.27 2.35 13.37", "H 4.32 0.96 12.88", "H 5.13 1.65 15.77", "H 4.18 0.23 15.31", "H 2.40 1.72 14.35", "H 3.35 3.15 14.76", "H 3.21 2.56 17.20", "H 2.29 1.10 16.81", "H 0.46 2.50 15.83", "H 1.37 3.97 16.16", "H 0.41 1.98 18.31", "H 1.30 3.47 18.63", "H -0.57 4.81 17.56", "H -1.46 3.32 17.27", "H -0.67 4.39 20.05", "H -1.54 2.88 19.76", "H -2.53 5.68 18.94", "H -3.39 4.17 18.63", "H -4.35 5.26 20.65", "H -2.74 5.34 21.42", "H -3.52 3.77 21.15"]}, "run_times": ["rev-vdW-DF2 relaxation of a molecule in VASP, with the learned potential PET-MAD-S choosing the steps, 2 runs (39 atoms): 335 to 469 s each on 32 vCPUs (AMD EPYC).", "single points of a molecule in VASP, in rev-vdW-DF2, optB88-vdW, BEEF-vdW (39 atoms): 369 s on 32 vCPUs (AMD EPYC).", "single points of a molecule in VASP, in r²SCAN+rVV10 (39 atoms): 315 s on 32 vCPUs (AMD EPYC).", "search over packings with the learned potential PET-MAD-S and D3 (118 atoms): 793 s on 32 vCPUs (AMD EPYC).", "rev-vdW-DF2 relaxation in VASP, with the learned potential PET-MAD-S choosing the steps, 3 runs (118 atoms): 434 to 794 s each on 32 vCPUs (AMD EPYC).", "rev-vdW-DF2 relaxation in VASP, with the learned potential PET-MAD-S choosing the steps, 3 runs (40 atoms): 412 to 716 s each on 16 vCPUs (AMD EPYC).", "single points in VASP, in rev-vdW-DF2, optB88-vdW, BEEF-vdW (118 atoms): 339 s on 32 vCPUs (AMD EPYC).", "single points in VASP, in r²SCAN+rVV10, 2 runs (40 to 118 atoms): 391 to 583 s each on 32 vCPUs (AMD EPYC).", "single points in VASP, in rev-vdW-DF2, with spin (118 atoms): 449 s on 32 vCPUs (Intel Xeon).", "single points in VASP, in rev-vdW-DF2, optB88-vdW, BEEF-vdW (40 atoms): 577 s on 16 vCPUs (AMD EPYC)."]}